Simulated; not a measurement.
{"formula": "CoRh2Pt6", "space_group": "Fmmm", "property": "Bader charges", "method": {"name": "r²SCAN, with Bader's analysis of the density", "program": "our DFT code", "known_error": "In our tests on over 100 crystals, our DFT code's and VASP's mean charges of an element differed by 0.01 e in the median, and by about 0.3 e at most, in perchlorates, where our DFT code's match a calculation with all the electrons."}, "notes": ["A Bader charge is not an oxidation state: in a salt it's usually smaller, and in an alloy it also counts how the atoms share the space.", "Our own script averages the atoms' charges, and gives any maximum of the density on a bond between two like atoms of a non-metal or metalloid to those atoms.", "Electrons between the atoms, as in an electride, count as an atom's unless the density has a maximum there.", "The values leave out spin–orbit coupling.", "The remaining notes are on the crystal's structure and ground state.", "The magnetic orders were compared without spin–orbit coupling, which is strong on Rh, and can change which is lowest.", "r²SCAN can give a metal moments that are too large, or that the real one lacks, and can choose the wrong order."], "structure": {"cell": {"a": 3.862, "b": 11.621, "c": 11.717}, "sites": [["Co", "4a", 0, 0, 0], ["Rh", "8h", 0, 0.3331, 0], ["Pt", "8i", 0, 0, 0.3414], ["Pt", "16m", 0, 0.1645, 0.1625]], "relaxed_in": "r²SCAN", "starting_structure": "a guess, made by putting other elements into another crystal's structure, and relaxing or resizing it with learned potentials"}, "values": {"mean_charges_e": {"Co": 0.73, "Rh": 0.2, "Pt": -0.19}, "mean_basin_volumes_Å3": {"Co": 9.7, "Rh": 13.5, "Pt": 15.8}}, "ground_state": {"method": "r²SCAN", "program": "our DFT code", "energy_above_hull_meV_per_atom": 0, "magnetic_order": "ferromagnetic"}, "run_times": {"this_property": ["Our DFT code, r²SCAN single point with Bader charges (9 atoms, 1,296 k-points, spin-polarised): 94 s on 16 vCPUs (AMD EPYC)."]}}